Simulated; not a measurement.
{"property": "the binding of an adsorbed atom to a step, and its effect on the step's energy", "crystal": "fcc Co", "terrace": "(111)", "step": "the B step (close-packed, with a triangular microfacet)", "guest": "H", "series": ["Adsorbed atoms at the B step (close-packed, with a triangular microfacet) on fcc Co(111), by the guest", "H adsorbed at steps, by the surface and its step"], "method": "Plane-wave PAW DFT in VASP 6.6.1, in r²SCAN+rVV10, PBEsol and RPBE, with the datasets H and Co (made for PBE), a cutoff of 400 eV and 0.3 eV of first-order Methfessel–Paxton smearing, from which the energies are extrapolated to none. In rVV10, b is 11.95. PBEsol relaxed the atoms, keeping their symmetry, until no force passed 0.019 eV/Å, with rough real-space projectors and 12 k-points in the whole zone. Each method's energy is a single point on that structure, stretched to the method's own bulk lattice, on 20 k-points in PBEsol and as dense a mesh in the others. The host began ferromagnetic, with collinear spins. The guest began with no moment. The guest's moment is that within its PAW sphere, and is positive along the magnetisation. There is no spin–orbit, zero-point or thermal term. No reconstruction was tried, though some real faces and edges have one. The slab is a (332) vicinal face of 81 atoms, about 5 layers thick with its lowest 39 atoms held, whose terraces are 11.3 Å wide. It has one guest in each 7.3 Å along the steps. All sites share that cell and k-mesh, and the single points have a dipole correction.", "definitions": "The guest was relaxed from 4 hollow, bridge and top sites in the terrace's middle, and from 7 at the step: the hollows beside its edge or its foot, which is the lower terrace's first bare row, and the edge's bridges and tops. Of those starts, 2 were stopped after at most 15 steps, while still moving and over 0.5 eV above the lowest at the same place. Starts that ended alike are listed once, and one that slid to a repeat of a terrace's site nearer to a step is left out, though it can lie lower. Up to three sites at each place, within 0.15 eV of its lowest, then had each method's single point. No vibrations were calculated, so some sites may be saddles. Sites under the surface, at kinks or in place of a host's atom weren't tried, and may lie lower. The binding is the lowest energy in the terrace's middle less the lowest at the step, so a positive one means that the guest gathers at steps. The ratio of occupancies is the Boltzmann factor of that alone, for dilute guests in equilibrium. The change in the step's energy is for moving one guest from the terraces to each 7.3 Å of step. Distances are PBEsol's, with the edge and the terrace's plane taken at the unrelaxed sites, and neighbours' coordinates are along the step, across it towards the lower terrace, and up from the terrace. A change in the work function is from the clean slab's, is converged only to about 0.04 eV, and is left out where a run's density hadn't settled enough for that.", "known_errors": "This method missed our check against 30 observations of whether a guest gathers at steps, which asked it to beat always guessing steps. The sign of r²SCAN+rVV10's binding was right in 27 of the 29 that it was run on, and PBEsol's and RPBE's in 28 of 30, exactly as many as by that guess. Every wrong sign was that of a binding within about 0.06 eV of zero, and r²SCAN+rVV10's for Fe in Pt compared unlike magnetic states. The test is weak: only two of the observed guests stay on terraces, several were seen as rows and not as single atoms, and it doesn't test the binding's size. Those counts are for our usual k-mesh. On a denser one, r²SCAN+rVV10's binding of S on Cu(100) goes from just under zero to 0.02 eV, which makes that sign wrong too. The cell's size is the largest numerical error that we found. In PBEsol tests of guests on Cu, Mo and Ru, terraces about 1.5 times as wide moved the binding by 0.01 to 0.12 eV, which is 5 to 40% of those over 0.1 eV. From five to seven layers, that of Cu in Mo ranged from 0.30 to 0.35 eV. From five to eight, that of In in Cu fell from 0.13 to 0.09 eV, though on a denser k-mesh only from 0.11 to 0.10. Denser meshes moved four guests' bindings by at most 0.02 eV (17%), but that of S on a thinner slab of Cu(100) from 0.03 to 0.06 eV. For 40 guests on Cu and Ag that we chose for their sensitivity to the mesh, one 1.4 times as dense each way as our usual one moved the bindings by a median of 0.03 eV and by at most 0.05 eV, and those over 0.1 eV by 4 to 30%. On Al, a mesh 1.7 times as dense each way as our usual one moved them by up to 0.05 eV, which took that of Ag from 0.25 to 0.20 eV (20%). Relaxing in each method moved those of In and O on Cu, which have no spin, by under 0.01 eV (5%). In r²SCAN+rVV10 it lowered that of Mo in Cu, whose moment differs between methods, by 0.03 eV (19%). Randomly moved starts found no lower site in four cases. For cobalt, r²SCAN+rVV10 may be unreliable. Unlike PBEsol, RPBE and the LDA, it puts the fcc crystal below the hcp one in our runs, and its energies of steps on fcc Co(100) are 53 to 71% above PBEsol's.", "binding_to_the_step_eV": {"r²SCAN+rVV10": 0.02, "PBEsol": 0.04, "RPBE": 0.04}, "agreement": "Its sign is too close to tell in at least one method, which is within 0.05 eV of zero.", "lowest_at_the_step": {"r²SCAN+rVV10": "site 3", "PBEsol": "site 3", "RPBE": "site 3"}, "check_of_the_k_mesh": "On the relaxations' mesh, which is about 1.5 times as coarse each way, PBEsol's binding changes by +13 meV (35%), and its energies relative to the terrace by up to 13 meV. The values' own mesh usually errs by much less.", "log10_of_the_ratio_of_the_best_step_site's_occupancy_to_the_best_terrace_site's": {"25 °C": {"r²SCAN+rVV10": 0.3, "PBEsol": 0.6, "RPBE": 0.7}, "200 °C": {"r²SCAN+rVV10": 0.2, "PBEsol": 0.4, "RPBE": 0.4}, "400 °C": {"r²SCAN+rVV10": 0.1, "PBEsol": 0.3, "RPBE": 0.3}}, "change_in_the_step's_energy_at_this_coverage_meV_per_ang": {"r²SCAN+rVV10": -3, "PBEsol": -5, "RPBE": -6}, "clean_step_energy_from_thicker_slabs_meV_per_ang": {"r²SCAN+rVV10": 178, "PBEsol": 191, "RPBE": 150}, "sites": [{"site": 1, "place": "on the terrace, in an fcc hollow", "nearest_atoms": "3 Co of the terrace at 1.72 Å", "above_the_terrace's_plane_ang": 0.95, "energy_relative_to_the_lowest_on_the_terrace_eV": {"r²SCAN+rVV10": 0.04, "PBEsol": 0.0, "RPBE": 0.0}, "moment_muB": {"r²SCAN+rVV10": 0.0, "PBEsol": 0.0, "RPBE": 0.0}, "neighbours_from_the_guest_ang": ["Co 1.23 0.70 -0.98", "Co -1.23 0.70 -0.98", "Co 0.00 -1.42 -0.98", "Co 0.00 2.81 -1.00", "Co 2.46 -1.41 -1.00", "Co -2.46 -1.41 -1.00", "Co 1.22 -0.71 -2.93", "Co -1.22 -0.71 -2.93", "Co 0.00 1.41 -2.94"]}, {"site": 2, "place": "on the terrace, in an hcp hollow", "nearest_atoms": "3 Co of the terrace at 1.73 Å", "above_the_terrace's_plane_ang": 0.97, "energy_relative_to_the_lowest_on_the_terrace_eV": {"r²SCAN+rVV10": 0.0, "PBEsol": 0.03, "RPBE": 0.02}, "moment_muB": {"r²SCAN+rVV10": 0.0, "PBEsol": 0.0, "RPBE": 0.0}}, {"site": 3, "place": "at the step, in an fcc hollow", "nearest_atoms": "2 Co of the edge at 1.72 Å and 1 Co of the terrace at 1.75 Å", "beyond_the_edge_ang": -0.67, "above_the_edge_ang": 0.94, "energy_relative_to_the_lowest_on_the_terrace_eV": {"r²SCAN+rVV10": -0.02, "PBEsol": -0.04, "RPBE": -0.04}, "moment_muB": {"r²SCAN+rVV10": 0.0, "PBEsol": 0.0, "RPBE": 0.0}, "neighbours_from_the_guest_ang": ["Co -1.25 0.61 -1.02", "Co 1.25 0.61 -1.02", "Co 0.00 -1.46 -0.96", "Co -2.45 -1.47 -0.99", "Co 2.45 -1.47 -0.99", "Co 0.00 1.42 -2.90", "Co -1.22 -0.73 -2.93", "Co 1.22 -0.73 -2.93"]}, {"site": 4, "place": "at the step, in an hcp hollow", "nearest_atoms": "2 Co of the terrace at 1.73 Å and 1 Co of the edge at 1.75 Å", "beyond_the_edge_ang": -1.45, "above_the_edge_ang": 0.98, "energy_relative_to_the_lowest_on_the_terrace_eV": {"r²SCAN+rVV10": 0.07, "PBEsol": 0.06, "RPBE": 0.07}, "moment_muB": {"r²SCAN+rVV10": 0.0, "PBEsol": 0.0, "RPBE": 0.0}}, {"site": 5, "place": "at the step", "nearest_atoms": "2 Co of the edge at 1.72 Å and 1 Co of the foot at 1.73 Å", "beyond_the_edge_ang": 1.09, "above_the_edge_ang": -0.24, "energy_above_this_place's_lowest_in_the_relaxations_eV": {"PBEsol": 0.18}, "moment_muB": {"PBEsol": 0.0}}, {"site": 6, "place": "at the step, in an fcc hollow", "nearest_atoms": "1 Co of the foot at 1.69 Å and 2 Co of the terrace at 1.74 Å", "beyond_the_edge_ang": 2.16, "above_the_edge_ang": -1.0, "energy_above_this_place's_lowest_in_the_relaxations_eV": {"PBEsol": 0.19}, "moment_muB": {"PBEsol": 0.0}}, {"site": 7, "place": "at the step", "nearest_atoms": "2 Co of the foot at 1.77 Å, 1 Co of the terrace at 1.77 Å and 1 Co of the edge at 1.82 Å", "beyond_the_edge_ang": 1.5, "above_the_edge_ang": -0.91, "energy_above_this_place's_lowest_in_the_relaxations_eV": {"PBEsol": 0.24}, "moment_muB": {"PBEsol": 0.0}}], "clean_slab_in_PBEsol": {"work_function_eV": 4.91, "atom_of_the_terrace": {"neighbours_within_2.9_ang": 9, "filled_d_states'_centre_relative_to_the_Fermi_level_eV": -2.08}, "atom_of_the_foot": {"neighbours_within_2.9_ang": 11, "filled_d_states'_centre_relative_to_the_Fermi_level_eV": -2.21}, "atom_of_the_edge": {"neighbours_within_2.9_ang": 7, "filled_d_states'_centre_relative_to_the_Fermi_level_eV": -2.0}}, "bulk_lattices_ang": {"r²SCAN+rVV10": {"a": 3.503}, "PBEsol": {"a": 3.462}, "RPBE": {"a": 3.552}}, "bulk_moments_muB": {"r²SCAN+rVV10": 1.88, "PBEsol": 1.62, "RPBE": 1.7}, "run_times": ["r²SCAN+rVV10 fit of a bulk lattice, in VASP (1 atoms): 258 s on 16 vCPUs (AMD EPYC).", "PBEsol fit of a bulk lattice, in VASP (1 atoms): 46 s on 16 vCPUs (Intel Xeon).", "RPBE fit of a bulk lattice, in VASP (1 atoms): 104 s on 16 vCPUs (AMD EPYC).", "PBEsol relaxation of a slab, in VASP, which ended unfinished, 2 runs (27 atoms): 2,250 to 3,512 s each on 16 vCPUs (AMD EPYC).", "PBEsol relaxation of a slab, in VASP (27 atoms): 654 s on 16 vCPUs (AMD EPYC).", "PBEsol relaxation of a slab, in VASP, 9 runs (82 atoms): 2,179 to 5,015 s each on 32 vCPUs (AMD EPYC, Intel Xeon).", "PBEsol relaxation of a slab, in VASP, which ended unfinished, 5 runs (82 atoms): 3,769 to 7,311 s each on 32 vCPUs (AMD EPYC, Intel Xeon).", "PBEsol single point of a slab, in VASP, 6 runs (81 to 82 atoms): 2,237 to 5,330 s each on 32 vCPUs (AMD EPYC, Intel Xeon).", "r²SCAN+rVV10 single point of a slab, in VASP, 4 runs (82 atoms): 4,243 to 9,770 s each on 32 vCPUs (AMD EPYC, Intel Xeon).", "RPBE single point of a slab, in VASP, 4 runs (82 atoms): 3,676 to 6,769 s each on 32 vCPUs (AMD EPYC, Intel Xeon)."]}